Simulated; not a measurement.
{"series": "On bare monoclinic HfO₂(-111), a reagent converts the oxide: one Hf atom leaves with Cl ligands, and the rest of the reagent stays", "what_changes": "the reagent", "about": "These values are gathered from the members' own records, and the series may have further members that aren't given here. A pair of members is compared in the methods that have both. The methods disagree on it if two put it in opposite orders, each by more than any stated margin, and it's otherwise too close to tell if one is within that margin. Signs are counted likewise. A percentage is null where the mean size is within the margin. Agreement between methods doesn't show that they're right.", "quantities": [{"quantity": "the energy of the conversion, in eV", "methods_and_checks": ["A model of a step in thermal atomic layer etching. Materials and reagents are varied systematically, so this pair needn't be a known or workable etch. Each value is the energy of its equation's right side less the left, so a large positive one is a very unfavourable step. What isn't in square brackets is a gas. Each gas is the one written molecule, though some would condense or form dimers, as those of Al and Ga do strongly. A conversion counts from the free reagent and the bare surface, so it includes the binding of all that stays. The merely adsorbed reagent may lie far lower, so a negative value doesn't show that the oxide is etched. Plane-wave PAW DFT, with no zero-point terms. Learned potentials proposed the structures, r²SCAN+rVV10 converged them, and any other method is a single point on those. RPBE has no dispersion term, so can put a state that dispersion binds, as it does a large adsorbed molecule, far too high. This sort of step hasn't been checked against measurements on surfaces. With two or more ligands on the atom, one search alone can miss a far lower form. "], "members": [{"member": "AlCl₃", "note": "[surface] + 2 AlCl₃ → [converted surface, 2 Cl] + HfCl₄.", "r²SCAN+rVV10": -3.17, "HSE06-D3(BJ)": -3.3, "rev-vdW-DF2": -2.78, "RPBE": -1.84, "ωB97M-V": -3.08}, {"member": "BCl₃", "note": "[surface] + 2 BCl₃ → [converted surface, 2 Cl] + HfCl₄. In the converted surface, 1 of the surface's own O has changed site. That state's energy includes this, on which the methods can differ much.", "r²SCAN+rVV10": -4.74, "HSE06-D3(BJ)": -4.79, "rev-vdW-DF2": -4.25, "RPBE": -3.22, "ωB97M-V": -4.85}, {"member": "GaCl₃", "note": "[surface] + 2 GaCl₃ → [converted surface, 2 Cl] + HfCl₄.", "r²SCAN+rVV10": -0.94, "HSE06-D3(BJ)": -0.9, "rev-vdW-DF2": -0.53, "RPBE": 0.27, "ωB97M-V": -0.76}, {"member": "GeCl₄", "note": "[surface] + GeCl₄ → [converted surface] + HfCl₄.", "r²SCAN+rVV10": 2.46, "HSE06-D3(BJ)": 2.58, "rev-vdW-DF2": 2.34, "RPBE": 1.94, "ωB97M-V": 2.61}, {"member": "NbCl₅", "note": "[surface] + NbCl₅ → [converted surface, 1 Cl] + HfCl₄.", "r²SCAN+rVV10": -1.1, "HSE06-D3(BJ)": -1.21, "rev-vdW-DF2": -0.95, "RPBE": -0.71, "ωB97M-V": -1.35}, {"member": "SiCl₄", "note": "[surface] + SiCl₄ → [converted surface] + HfCl₄.", "r²SCAN+rVV10": 1.17, "HSE06-D3(BJ)": 1.22, "rev-vdW-DF2": 1.01, "RPBE": 0.53, "ωB97M-V": 1.24}, {"member": "SnCl₄", "note": "[surface] + SnCl₄ → [converted surface] + HfCl₄.", "r²SCAN+rVV10": 1.75, "HSE06-D3(BJ)": 1.96, "rev-vdW-DF2": 1.75, "RPBE": 1.67, "ωB97M-V": 2.02}, {"member": "TaCl₅", "note": "[surface] + TaCl₅ → [converted surface, 1 Cl] + HfCl₄.", "r²SCAN+rVV10": -1.26, "HSE06-D3(BJ)": -1.33, "rev-vdW-DF2": -1.09, "RPBE": -0.82, "ωB97M-V": -1.45}, {"member": "TiCl₄", "note": "[surface] + TiCl₄ → [converted surface] + HfCl₄.", "r²SCAN+rVV10": 0.73, "HSE06-D3(BJ)": 0.65, "rev-vdW-DF2": 0.67, "RPBE": 0.41, "ωB97M-V": 0.7}, {"member": "WCl₆", "note": "[surface] + WCl₆ → [converted surface, 2 Cl] + HfCl₄.", "r²SCAN+rVV10": -2.15, "HSE06-D3(BJ)": -2.24, "rev-vdW-DF2": -1.79, "RPBE": -1.41, "ωB97M-V": -2.58}, {"member": "ZrCl₄", "note": "[surface] + ZrCl₄ → [converted surface] + HfCl₄.", "r²SCAN+rVV10": 0.02, "HSE06-D3(BJ)": -0.05, "rev-vdW-DF2": -0.01, "RPBE": 0.01, "ωB97M-V": -0.03}], "agreement": {"margin": 0.03, "all methods but RPBE": {"on_each_member's_sign": {"agree": 10, "disagree": 0, "too_close_to_tell": 1}, "on_each_pair's_order": {"agree": 55, "disagree": 0}}, "all methods": {"on_each_member's_sign": {"agree": 9, "disagree": 1, "too_close_to_tell": 1}, "on_each_pair's_order": {"agree": 54, "disagree": 1}}, "HSE06-D3(BJ) against r²SCAN+rVV10": {"on_each_member's_sign": {"agree": 10, "disagree": 0, "too_close_to_tell": 1}, "on_each_pair's_order": {"agree": 55, "disagree": 0}, "mean_difference": -0.0164, "mean_absolute_difference_as_percent_of_the_mean_size": 5.2, "mean_absolute_difference_in_changes_between_members_as_percent_of_their_mean_size": 4.7}, "rev-vdW-DF2 against r²SCAN+rVV10": {"on_each_member's_sign": {"agree": 10, "disagree": 0, "too_close_to_tell": 1}, "on_each_pair's_order": {"agree": 55, "disagree": 0}, "mean_difference": 0.145, "mean_absolute_difference_as_percent_of_the_mean_size": 12.0, "mean_absolute_difference_in_changes_between_members_as_percent_of_their_mean_size": 10.8}, "ωB97M-V against r²SCAN+rVV10": {"on_each_member's_sign": {"agree": 10, "disagree": 0, "too_close_to_tell": 1}, "on_each_pair's_order": {"agree": 55, "disagree": 0}, "mean_difference": -0.0273, "mean_absolute_difference_as_percent_of_the_mean_size": 9.3, "mean_absolute_difference_in_changes_between_members_as_percent_of_their_mean_size": 9.6}, "RPBE against r²SCAN+rVV10": {"on_each_member's_sign": {"agree": 9, "disagree": 1, "too_close_to_tell": 1}, "on_each_pair's_order": {"agree": 54, "disagree": 1}, "mean_difference": 0.369, "mean_absolute_difference_as_percent_of_the_mean_size": 36.9, "mean_absolute_difference_in_changes_between_members_as_percent_of_their_mean_size": 35.2}}}]}